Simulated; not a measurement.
{"formula": "Fr2AgGaF6", "space_group": "Fm-3m", "property": "effective masses", "method": {"name": "r²SCAN without spin–orbit coupling or phonons, as the bare bands' conductivity masses, averaged over each edge's carriers at 300 K", "program": "The DFT code and BoltzTraP2 26.3.1"}, "notes": ["The distance to the next band is the least at one k-point, among the states within 0.1 eV of the edge.", "Spin–orbit coupling on its heavy atoms can change the masses markedly.", "The remaining notes are on the crystal's structure and ground state.", "Nearly all the compounds of Fr from which the hull is built are copies of like elements' compounds, so a missing competing phase is likelier than usual.", "r²SCAN puts Cu's and Ag's filled d levels too high, so such a compound's gap is typically 1 to 2 eV too narrow, and can close."], "caution": "Some of these results are doubtful; see the notes after them.", "values": {"electron_mass_mₑ": 0.43, "electron_density_of_states_mass_mₑ": 0.43, "effective_density_of_conduction_states_at_300_K_per_cm3": 7e+18, "conduction_bottom_at": "Γ", "distance_to_the_next_conduction_band_eV": 4.02, "hole_mass_mₑ": 3.0, "hole_density_of_states_mass_mₑ": 13, "effective_density_of_valence_states_at_300_K_per_cm3": 1.2e+21, "valence_top_at": "X", "distance_to_the_next_valence_band_eV": 0.0}, "structure": {"cell": {"a": 8.903}, "sites": [["Fr", "8c", 0.25, 0.25, 0.25], ["Ag", "4a", 0, 0, 0], ["Ga", "4b", 0.5, 0.5, 0.5], ["F", "24e", 0.2848, 0, 0]], "relaxed_in": "r²SCAN", "starting_structure": "a guess, made by putting other elements into another crystal's structure, with its cell estimated from like compounds, by learned potentials and a fit to DFT's volumes"}, "ground_state": {"method": "r²SCAN", "program": "dft", "energy_above_hull_meV_per_atom": 0, "magnetic_order": "none"}, "notes_on_the_results": {"notes": ["The valence band comes within 0.02 eV of its top at Γ too."], "on_the_method": {"known_error": "We have no test on bands as narrow as its holes', whose masses depend strongly on the functional, and whose real carriers often hop as small polarons, while in our tests the electrons' masses of 12 semiconductors were 8% off HSE06's."}}, "run_times": {"this_property": ["r²SCAN single point with band energies, 5 runs (10 atoms, 4×4×4 k-mesh): from 7 s (bands at 2 k-points) to 24 s (bands at 114 k-points) on 4 vCPUs (Intel Xeon), summing to 68 s.", "r²SCAN single point with band energies, 2 runs (10 atoms, 4×4×4 k-mesh, bands at 320 k-points): 19 to 53 s each on 16 vCPUs (Intel Xeon).", "BoltzTraP2, band interpolation and Boltzmann transport (10 atoms, 3 bands, 163 irreducible k-points): 8 s on 4 vCPUs (AMD EPYC).", "Together these used 24 vCPU-minutes."]}}